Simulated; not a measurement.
{"series": "Wet etching by H₃O⁺ (hydrolysis), with 3 further water molecules: B⁻–OSiH₃, with OH or F on the centre", "what_changes": "the number of F groups on the centre", "about": "These values are gathered from the members' own records, and the series may have further members that aren't given here. A pair of members is compared in the methods that have both. The methods disagree on it if two put it in opposite orders, each by more than any stated margin, and it's otherwise too close to tell if one is within that margin. Signs are counted likewise. A percentage is null where the mean size is within the margin. Agreement between methods doesn't show that they're right.", "quantities": [{"quantity": "the free-energy barrier at 25 °C, in kJ/mol, as the largest rise from the separate reactants, their complex or an intermediate", "methods_and_checks": ["Each cluster is a free molecule, whose name gives the bond that breaks after a dash, or as atoms 1 and 2 of its SMILES, and one step's rate isn't a film's etch rate. The functionals' values are def2-TZVPD single points by PySCF 2.15.1, in SMD water unless another continuum is named, on B3LYP-D4's structures, which a learned potential proposed, and with B3LYP-D4's vibrations. Any CCSD(T) is Psi4 1.11's DLPNO, with MP2's correction to the basis limit and ωB97M-V's solvation. The separate reactants are the cluster alone, and the etchant with its waters, each at 1 mol/L but for water, which is pure. Every method's barrier is along the path whose top is the lowest found by ωB97M-V, though it may start from a minimum beside that path, and every method's highest free energy is on that same path, which needn't be the lowest by the other methods. These calculations missed their check against measurements. ωB97M-V's barriers are 13 kJ/mol (17%) off on average for molecules in water, and order 49 of 53 clearly different pairs rightly, but its differences are about as far off as the measured ones are large. Against films' etch rates it's 27 kJ/mol (30%) off for Si, Ge and their compounds, and 44 (54%) too low for metals' oxides. It orders only 24 of 35 clear pairs of films rightly, and wrongly makes nitride faster than silica in dilute HF, and Ge slower than Si in H₂O₂.", "Water's own path also runs in such a bath, so a barrier above water's doesn't mean that this etchant slows the step."], "members": [{"member": "[B(OH)₃–OSiH₃]⁻", "note": "Dissociative.", "ωB97M-V": 32.6, "PBE0-D3(BJ)": 36.9, "r²SCAN-D4": 34.8, "LC-ωPBE-D3(BJ)": 32.6, "CCSD(T)": 35.3, "ωB97M-V in C-PCM": 36.2}, {"member": "[B(OH)₂F–OSiH₃]⁻", "note": "Dissociative.", "ωB97M-V": 32.5, "PBE0-D3(BJ)": 35.6, "r²SCAN-D4": 35.2, "LC-ωPBE-D3(BJ)": 38.2, "CCSD(T)": 34.1, "ωB97M-V in C-PCM": 30.0}, {"member": "[B(OH)F₂–OSiH₃]⁻", "note": "Dissociative. Its record lists a doubt.", "ωB97M-V": 54.5, "PBE0-D3(BJ)": 53.1, "r²SCAN-D4": 51.7, "LC-ωPBE-D3(BJ)": 64.5, "CCSD(T)": 50.4, "ωB97M-V in C-PCM": 44.5}, {"member": "[BF₃–OSiH₃]⁻", "note": "Direct.", "ωB97M-V": 100.4, "PBE0-D3(BJ)": 108.8, "r²SCAN-D4": 99.9, "LC-ωPBE-D3(BJ)": 117.5, "CCSD(T)": 95.0, "ωB97M-V in C-PCM": 86.1}], "agreement": {"margin": 4.0, "all methods": {"on_each_member's_sign": {"agree": 4, "disagree": 0}, "on_each_pair's_order": {"agree": 5, "disagree": 1}}, "PBE0-D3(BJ) against ωB97M-V": {"on_each_member's_sign": {"agree": 4, "disagree": 0}, "on_each_pair's_order": {"agree": 5, "disagree": 0, "too_close_to_tell": 1}, "mean_difference": 3.6, "mean_absolute_difference_as_percent_of_the_mean_size": 7.8, "mean_absolute_difference_in_changes_between_members_as_percent_of_their_mean_size": 13.6}, "r²SCAN-D4 against ωB97M-V": {"on_each_member's_sign": {"agree": 4, "disagree": 0}, "on_each_pair's_order": {"agree": 5, "disagree": 0, "too_close_to_tell": 1}, "mean_difference": 0.4, "mean_absolute_difference_as_percent_of_the_mean_size": 3.7, "mean_absolute_difference_in_changes_between_members_as_percent_of_their_mean_size": 8.5}, "LC-ωPBE-D3(BJ) against ωB97M-V": {"on_each_member's_sign": {"agree": 4, "disagree": 0}, "on_each_pair's_order": {"agree": 5, "disagree": 0, "too_close_to_tell": 1}, "mean_difference": 8.2, "mean_absolute_difference_as_percent_of_the_mean_size": 14.9, "mean_absolute_difference_in_changes_between_members_as_percent_of_their_mean_size": 24.6}, "CCSD(T) against ωB97M-V": {"on_each_member's_sign": {"agree": 4, "disagree": 0}, "on_each_pair's_order": {"agree": 5, "disagree": 0, "too_close_to_tell": 1}, "mean_difference": -1.3, "mean_absolute_difference_as_percent_of_the_mean_size": 6.3, "mean_absolute_difference_in_changes_between_members_as_percent_of_their_mean_size": 13.3}, "ωB97M-V in C-PCM against ωB97M-V": {"on_each_member's_sign": {"agree": 4, "disagree": 0}, "on_each_pair's_order": {"agree": 5, "disagree": 0, "too_close_to_tell": 1}, "mean_difference": -5.8, "mean_absolute_difference_as_percent_of_the_mean_size": 13.8, "mean_absolute_difference_in_changes_between_members_as_percent_of_their_mean_size": 27.1}}}, {"quantity": "the path's highest free energy above the separate reactants at 25 °C, in kJ/mol", "methods_and_checks": ["Each cluster is a free molecule, whose name gives the bond that breaks after a dash, or as atoms 1 and 2 of its SMILES, and one step's rate isn't a film's etch rate. The functionals' values are def2-TZVPD single points by PySCF 2.15.1, in SMD water unless another continuum is named, on B3LYP-D4's structures, which a learned potential proposed, and with B3LYP-D4's vibrations. Any CCSD(T) is Psi4 1.11's DLPNO, with MP2's correction to the basis limit and ωB97M-V's solvation. The separate reactants are the cluster alone, and the etchant with its waters, each at 1 mol/L but for water, which is pure. Every method's barrier is along the path whose top is the lowest found by ωB97M-V, though it may start from a minimum beside that path, and every method's highest free energy is on that same path, which needn't be the lowest by the other methods. These calculations missed their check against measurements. ωB97M-V's barriers are 13 kJ/mol (17%) off on average for molecules in water, and order 49 of 53 clearly different pairs rightly, but its differences are about as far off as the measured ones are large. Against films' etch rates it's 27 kJ/mol (30%) off for Si, Ge and their compounds, and 44 (54%) too low for metals' oxides. It orders only 24 of 35 clear pairs of films rightly, and wrongly makes nitride faster than silica in dilute HF, and Ge slower than Si in H₂O₂.", "Water's own path also runs in such a bath, so a barrier above water's doesn't mean that this etchant slows the step."], "members": [{"member": "[B(OH)₃–OSiH₃]⁻", "ωB97M-V": 2.6, "PBE0-D3(BJ)": -0.5, "r²SCAN-D4": -1.5, "LC-ωPBE-D3(BJ)": 10.2, "CCSD(T)": 2.7, "ωB97M-V in C-PCM": -26.1}, {"member": "[B(OH)₂F–OSiH₃]⁻", "ωB97M-V": 23.1, "PBE0-D3(BJ)": 21.4, "r²SCAN-D4": 20.1, "LC-ωPBE-D3(BJ)": 32.4, "CCSD(T)": 22.7, "ωB97M-V in C-PCM": -0.4}, {"member": "[B(OH)F₂–OSiH₃]⁻", "ωB97M-V": 54.5, "PBE0-D3(BJ)": 52.5, "r²SCAN-D4": 49.8, "LC-ωPBE-D3(BJ)": 64.5, "CCSD(T)": 50.4, "ωB97M-V in C-PCM": 35.1}, {"member": "[BF₃–OSiH₃]⁻", "ωB97M-V": 100.4, "PBE0-D3(BJ)": 108.8, "r²SCAN-D4": 99.9, "LC-ωPBE-D3(BJ)": 117.5, "CCSD(T)": 95.0, "ωB97M-V in C-PCM": 86.1}], "agreement": {"margin": 4.0, "all methods": {"on_each_member's_sign": {"agree": 2, "disagree": 1, "too_close_to_tell": 1}, "on_each_pair's_order": {"agree": 6, "disagree": 0}}, "PBE0-D3(BJ) against ωB97M-V": {"on_each_member's_sign": {"agree": 3, "disagree": 0, "too_close_to_tell": 1}, "on_each_pair's_order": {"agree": 6, "disagree": 0}, "mean_difference": 0.4, "mean_absolute_difference_as_percent_of_the_mean_size": 8.4, "mean_absolute_difference_in_changes_between_members_as_percent_of_their_mean_size": 10.7}, "r²SCAN-D4 against ωB97M-V": {"on_each_member's_sign": {"agree": 3, "disagree": 0, "too_close_to_tell": 1}, "on_each_pair's_order": {"agree": 6, "disagree": 0}, "mean_difference": -3.08, "mean_absolute_difference_as_percent_of_the_mean_size": 6.8, "mean_absolute_difference_in_changes_between_members_as_percent_of_their_mean_size": 4.2}, "LC-ωPBE-D3(BJ) against ωB97M-V": {"on_each_member's_sign": {"agree": 3, "disagree": 0, "too_close_to_tell": 1}, "on_each_pair's_order": {"agree": 6, "disagree": 0}, "mean_difference": 11.0, "mean_absolute_difference_as_percent_of_the_mean_size": 24.4, "mean_absolute_difference_in_changes_between_members_as_percent_of_their_mean_size": 9.0}, "CCSD(T) against ωB97M-V": {"on_each_member's_sign": {"agree": 3, "disagree": 0, "too_close_to_tell": 1}, "on_each_pair's_order": {"agree": 6, "disagree": 0}, "mean_difference": -2.45, "mean_absolute_difference_as_percent_of_the_mean_size": 5.5, "mean_absolute_difference_in_changes_between_members_as_percent_of_their_mean_size": 6.2}, "ωB97M-V in C-PCM against ωB97M-V": {"on_each_member's_sign": {"agree": 2, "disagree": 0, "too_close_to_tell": 2}, "on_each_pair's_order": {"agree": 6, "disagree": 0}, "mean_difference": -21.5, "mean_absolute_difference_as_percent_of_the_mean_size": 47.6, "mean_absolute_difference_in_changes_between_members_as_percent_of_their_mean_size": 14.6}}}]}